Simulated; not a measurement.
{"reaction": "Zn(C2H5)2 + CH3CH(CH3)OH → Zn(CH3CH(CH3)O)(C2H5) + C2H6", "what": "Protolysis in the gas: the CH3CH(CH3)O of CH3CH(CH3)OH takes the place of C2H5 on Zn, and that leaves with its H.", "abbreviations": {"CH3CH(CH3)O": "isopropoxide"}, "about": "One reaction of two uncharged molecules in the gas. The first is a precursor for atomic layer or chemical vapour deposition, a fragment of one or the product of its earlier exchanges, and the other a co-reactant, etchant, by-product or radical that it may meet. Such reactions run where doses overlap, and are only analogues of those on a surface. The reaction was listed by rule, so the same pair may react faster in another way, and its molecules may never have been made. Each is taken as a monomer, though some, such as BH3 and many of Al's, dimerise. Formulas show which atoms are joined, and no multiple bonds.", "method": {"program": "PySCF 2.15.1, in Gaussian basis sets with density fitting. Elements beyond Kr have scalar-relativistic core potentials, and lighter ones no relativity.", "search": "The learned potential OrbMol-v2 searched each molecule's shapes, conformers and spins. It sought the path from random guesses with the bonds half made, and by drawing the free molecules together, and followed each saddle down on both sides. Isomers of one complex are taken to interconvert freely.", "structures": "The lowest few forms of each molecule and the lowest path's saddles were relaxed in ωB97X-D3(BJ), in def2-TZVP with def2-SVP on C and H. So were that path's intermediates, and the reactants' complex and the deepest one where the potential binds them by over 34 kJ/mol, in one whole spin. That functional also gave the harmonic vibrations (by finite differences), the dipoles, the Mayer bond orders and the Hirshfeld charges, whose free atoms are spherical, spin-restricted Hartree–Fock ones.", "energies": "Single points on those structures in def2-TZVPD, with no counterpoise correction. ωB97M-V is the main method, and each molecule has the spin that is lowest in it. Open shells are unrestricted, and so is a singlet saddle, pair's complex or molecule with a partly filled d shell, where ωB97X-D3(BJ) finds that lower. Those states were tested for stability only in that functional, from which the others start. The d⁰ molecules of Cr, Ru and Os were tested too, unless a doubt says otherwise, but are taken as open shells only where all four functionals prefer that by 8 kJ/mol or more, since exact exchange favours it. Other singlet molecules are restricted and untested. r²SCAN has no exact exchange, and usually puts barriers too low. Spin–orbit coupling is left out, but for the levels of free O, OH and halogen atoms, which are from separate first-order PBE0 runs in our DFT code.", "CCSD(T)": "On restricted Hartree–Fock orbitals with a frozen core, in def2-TZVPP, plus MP2's change on going to def2-QZVPP. It isn't extrapolated to a complete basis. Transition metals' outer s and p shells, and the d shells of Ga to Br and In to I, are correlated in these valence bases with no counterpoise correction, which overbinds their saddles and complexes (by up to 26 kJ/mol, or 39%, in a few tests in MP2).", "thermal_terms": "Ideal gases at 1 bar, of rigid rotors with unscaled harmonic vibrations, each in one conformer. The entropy of modes under about 100 cm⁻¹ is damped by Grimme's formula. All the methods share these terms.", "rates": "Transition-state theory from the free reactants over each saddle, with Eckart's tunnelling. That is in series with their meeting, as hard spheres 5 Å across, and with the products' parting, by detailed balance with such a meeting (or for a single product, with its falling apart at kT/h). They're forward rates, in the limit of high pressure, with any complex in a steady state. An error of 10 kJ/mol changes one eightfold at 300 °C. The shared entropies' error can be tenfold too, and isn't in the spread."}, "known_errors": ["Against measurements on small molecules, ωB97M-V missed three of our five marks. Its reaction enthalpies are off by 7 kJ/mol on average (8%) in 27 cases with no transition metal, which passed, and by 20 (24%) in 14 with one, which missed. Its 16 rates of abstraction are off threefold on average, which passed. Its 12 other rates are off twentyfold, and their changes between like cases by 106%, which missed. The worst are its only two of transition metals: Ti(NMe2)4 with NH3 is ten million times too slow, for no known reason, and Fe(CO)4 with H2, which changes spin, 20,000 times too fast. Its 20 activation energies are off by 7 kJ/mol (42%), which missed. In that order CCSD(T), which lacks that Ti case, is off by 6%, 16%, elevenfold, eightfold and 21%. Four more cases have no calculated rate. Nearly all the rates are of silanes and germanes, and none is of Mo, W, Ru, Rh or Ir, nor of an exchange between centres, a silylation, an addition to an oxo or a transfer of O.", "In 47 random cases with a rate, most of them small, a separate search from other random starts gave one over ten times higher in 1 (2%), by 300,000 times, and over ten times lower in 2.", "DFT refines only the potential's lowest saddle for a stage, unless that fails. "], "molecules": {"Zn(C2H5)2": {"spin": "singlet", "reacting_bonds": ["Zn–C 1.96 Å, order 0.97"], "charges_e": ["Zn +0.48"], "dipole_D": 0.13, "symmetry_number": 2}, "CH3CH(CH3)OH": {"spin": "singlet", "reacting_bonds": ["H–O 0.96 Å, order 0.98"], "dipole_D": 1.7, "symmetry_number": 1}, "Zn(CH3CH(CH3)O)(C2H5)": {"spin": "singlet", "reacting_bonds": ["Zn–O 1.78 Å, order 0.89"], "charges_e": ["Zn +0.53"], "dipole_D": 1.41, "symmetry_number": 1}, "C2H6": {"spin": "singlet", "reacting_bonds": ["H–C 1.10 Å, order 0.98"], "dipole_D": 0.0, "symmetry_number": 6}}, "reaction_enthalpy_at_298_K_kJ_mol": {"ωB97M-V": -77.0, "PW6B95-D3(BJ)": -80.2, "PBE0-D3(BJ)": -75.0, "r²SCAN-D4": -84.7, "CCSD(T)": -77.5, "range": "9.7 kJ/mol, 12% of their mean size", "signs": "agree"}, "of_which_zero_point_kJ_mol": 0.9, "reaction_entropy_at_298_K_J_mol_K": -19.7, "ωB97M-V_reaction_free_energy_at_1_bar_kJ_mol": {"100 °C": -69.3, "200 °C": -66.5, "300 °C": -63.6, "400 °C": -60.5}, "paths": [{"whole_spin": "singlet", "tries": 208, "path": "The lowest found. A lower one may exist.", "stages": [{"saddle_between": "the reactants' complex and the products' complex, by descents on the potential, whose saddle is like this one", "imaginary_mode_cm-1": "1419i", "enthalpy_over_the_free_reactants_at_298_K_kJ_mol": {"ωB97M-V": 57.3, "PW6B95-D3(BJ)": 58.2, "PBE0-D3(BJ)": 49.2, "r²SCAN-D4": 40.3, "range": "17.9 kJ/mol, 35% of their mean size", "signs": "agree"}, "of_which_zero_point_kJ_mol": -8.0, "entropy_at_298_K_J_mol_K": -183.7, "parting": ["Zn–C 2.20 Å, order 0.52", "H–O 1.22 Å, order 0.41"], "forming": ["Zn–O 2.01 Å, order 0.41", "H–C 1.45 Å, order 0.44"], "other_bonds_between_the_two": ["Zn–H 1.85 Å, order 0.12"], "charge_on_the_first_reactants_atoms_e": 0.11, "structure_Å": "Zn 0.00 0.00 0.00; C 1.20 0.98 1.55; H 0.97 1.46 2.52; H 1.26 1.85 0.86; C 2.56 0.28 1.63; H 3.38 0.95 1.94; H 2.86 -0.16 0.66; H 2.54 -0.55 2.36; C 0.02 -0.40 -1.91; H 1.07 -0.61 -2.22; H -0.27 0.51 -2.47; C -0.88 -1.57 -2.32; H -0.84 -1.78 -3.41; H -1.94 -1.38 -2.07; H -0.60 -2.51 -1.81; C -2.47 -2.31 1.39; H -3.34 -1.65 1.54; H -2.26 -2.37 0.31; H -2.72 -3.32 1.75; C -1.26 -1.75 2.13; H -1.49 -1.70 3.21; C -0.02 -2.62 1.94; H 0.84 -2.21 2.48; H -0.20 -3.65 2.31; H 0.24 -2.69 0.87; O -1.02 -0.42 1.68; H 0.04 0.16 1.84"}], "lowest_complexes_found": [{"what": "the reactants' complex", "enthalpy_over_the_free_reactants_at_298_K_kJ_mol": {"ωB97M-V": -32.8, "PW6B95-D3(BJ)": -28.9, "PBE0-D3(BJ)": -29.1, "r²SCAN-D4": -33.2, "range": "4.3 kJ/mol, 14% of their mean size", "signs": "agree"}, "entropy_at_298_K_J_mol_K": -167.9, "parting": ["Zn–C 1.97 Å, order 0.95", "H–O 0.97 Å, order 0.95"], "forming": ["Zn–O 2.35 Å, order 0.14", "H–C 3.02 Å, order 0.00"], "charge_on_the_first_reactants_atoms_e": -0.14}]}], "rates": {"°C": [100, 200, 300, 400], "log10_rate_constant_cm3_per_molecule_and_s": {"ωB97M-V": [-23.5, -22.0, -21.0, -20.2], "PW6B95-D3(BJ)": [-23.6, -22.1, -21.0, -20.3], "PBE0-D3(BJ)": [-22.4, -21.1, -20.2, -19.6], "r²SCAN-D4": [-21.2, -20.1, -19.4, -18.9], "range": [2.4, 2.0, 1.6, 1.4]}, "ωB97M-V_log10_chance_per_collision": [-14.0, -12.6, -11.6, -10.8], "ωB97M-V_limited_at_300_°C_by": "a saddle", "ωB97M-V_tunnelling_factor_at_the_highest_saddle": [4.6, 2.4, 1.8, 1.5]}, "run_times": ["search over shapes, conformers and spins, with the learned potential OrbMol-v2, 4 runs (8 to 19 atoms): 12 to 55 s each on 4 vCPUs (AMD EPYC).", "ωB97X-D3(BJ) relaxations and vibrations, and single points in four functionals, in PySCF, 2 runs (15 to 19 atoms): 303 to 940 s each on 8 vCPUs (AMD EPYC, Intel Xeon).", "ωB97X-D3(BJ) relaxations and vibrations, and single points in four functionals, in PySCF, 2 runs (8 to 12 atoms): 34 to 201 s each on 4 vCPUs (AMD EPYC).", "search for a reaction's path, with the learned potential OrbMol-v2, 2 runs (27 atoms): 1,211 to 1,260 s each on 16 vCPUs (AMD EPYC).", "ωB97X-D3(BJ) saddle search and vibrations, and single points in four functionals, in PySCF (27 atoms): 2,716 s on 8 vCPUs (AMD EPYC).", "ωB97X-D3(BJ) relaxation of a complex, its vibrations, and single points in four functionals, in PySCF (27 atoms): 2,473 s on 8 vCPUs (AMD EPYC).", "CCSD(T) in a triple-zeta basis, and MP2 in that and a quadruple-zeta one, in PySCF (15 atoms): 1,568 s on 16 vCPUs (AMD EPYC).", "CCSD(T) in a triple-zeta basis, and MP2 in that and a quadruple-zeta one, in PySCF (12 atoms): 253 s on 8 vCPUs (Intel Xeon).", "CCSD(T) in a triple-zeta basis, and MP2 in that and a quadruple-zeta one, in PySCF (19 atoms): 3,510 s on 32 vCPUs (AMD EPYC).", "CCSD(T) in a triple-zeta basis, and MP2 in that and a quadruple-zeta one, in PySCF (8 atoms): 32 s on 4 vCPUs (Intel Xeon)."]}